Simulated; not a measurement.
{"material": "amorphous Mg₅₃Si₄₇ oxide", "family": "silicate, aluminate and oxynitride glasses", "design": {"Al": 0, "Mg": 53, "Sr": 0, "La": 0, "Y": 0, "Sc": 0, "Ta": 0, "Ti": 0, "nitrogen": 0}, "nominal_atomic_percent": {"Mg": 21.46, "Si": 19.03, "O": 59.51}, "method": "One small cell of this glass, which a learned potential quenched from the melt. r²SCAN in the DFT code relaxed the atoms without spin, in a cell whose volume the potential had set, and HSE06 was run on the result. A gap lies between a cell's highest filled and lowest empty levels at Γ, so tail and defect states count. The formation energy is from the elements' crystals and O₂ and N₂ molecules, with no correction. The quench is many orders of magnitude faster than any real melt's, and the glass has no hydrogen or pores, so a deposited film may be denser or lighter. This composition may crystallise or unmix when it is really melted.", "check_against_measurements": "None of these values has been checked against measurements.", "atoms_in_the_cell": {"Mg": 17, "O": 47, "Si": 15}, "shows_crystalline_order": false, "formation_energy_ev_per_atom": -2.937, "r2scan_gap_ev": 4.418, "hse06_gap_ev": 5.522, "relaxation": {"converged": true, "steps": 5, "energy_change_ev": -0.067, "largest_force_left_ev_per_angstrom": 0.035}, "structure_from_the_learned_potential": {"cubic_cell_side_angstrom": 9.973, "positions_angstrom": {"Mg": [[4.402, 8.481, 9.114], [6.488, 3.875, 0.355], [1.878, 4.403, 1.329], [1.215, 0.701, 4.16], [0.473, 8.97, 1.494], [9.614, 3.126, 3.976], [8.069, 4.356, 7.095], [1.367, 5.84, 3.936], [1.223, 3.792, 8.205], [7.995, 7.101, 5.131], [3.872, 0.354, 6.532], [9.917, 6.71, 9.179], [4.667, 1.981, 3.51], [5.702, 8.623, 3.904], [4.645, 3.12, 7.558], [4.42, 4.736, 2.943], [8.228, 1.512, 1.48]], "O": [[6.494, 6.727, 3.87], [8.197, 3.893, 5.012], [6.878, 1.566, 4.822], [7.872, 0.777, 7.973], [0.942, 8.372, 9.677], [4.692, 3.382, 9.503], [0.736, 5.676, 7.651], [3.702, 0.962, 0.437], [1.281, 7.456, 2.523], [5.201, 1.159, 7.861], [2.382, 6.897, 5.788], [9.461, 2.927, 7.581], [8.568, 9.549, 1.001], [8.373, 3.475, 1.568], [2.241, 9.455, 5.193], [9.081, 1.171, 3.373], [2.906, 4.504, 4.392], [7.329, 4.949, 8.918], [0.506, 8.186, 7.195], [6.241, 9.432, 9.546], [7.634, 9.056, 4.516], [5.698, 3.584, 3.878], [8.429, 6.128, 2.12], [0.224, 5.165, 0.366], [0.454, 4.483, 2.786], [5.919, 5.264, 1.686], [0.582, 0.621, 8.155], [9.916, 6.485, 5.175], [2.907, 9.23, 8.034], [2.122, 3.123, 9.868], [3.634, 7.611, 3.597], [4.63, 8.675, 5.646], [2.74, 3.509, 6.957], [5.46, 6.977, 8.606], [7.989, 7.452, 9.358], [3.694, 3.044, 1.995], [4.619, 0.164, 2.831], [1.26, 2.524, 4.845], [6.564, 7.887, 1.611], [3.487, 8.439, 1.122], [9.274, 0.786, 5.848], [6.242, 3.577, 6.561], [1.887, 0.247, 2.294], [3.779, 1.972, 5.251], [6.839, 1.895, 0.111], [3.124, 5.797, 1.803], [7.632, 6.431, 6.923]], "Si": [[7.398, 8.604, 0.413], [3.189, 8.172, 5.111], [2.843, 7.317, 2.172], [9.261, 4.809, 1.641], [2.66, 3.203, 5.348], [6.819, 6.404, 2.332], [6.488, 0.955, 8.82], [8.176, 0.577, 4.641], [3.413, 0.038, 1.75], [6.934, 6.446, 8.395], [6.707, 3.227, 5.057], [3.586, 2.616, 0.403], [9.289, 1.331, 7.408], [1.313, 9.136, 8.287], [0.867, 6.771, 6.467]]}}, "structure_relaxed_by_dft": {"cubic_cell_side_angstrom": 9.973, "positions_angstrom": {"Mg": [[4.399, 8.46, 9.122], [6.475, 3.889, 0.344], [1.872, 4.416, 1.32], [1.231, 0.706, 4.168], [0.48, 8.964, 1.491], [9.614, 3.139, 3.99], [8.063, 4.35, 7.109], [1.38, 5.827, 3.932], [1.221, 3.777, 8.194], [7.998, 7.112, 5.161], [3.887, 0.353, 6.52], [9.898, 6.712, 9.14], [4.685, 1.981, 3.521], [5.703, 8.612, 3.895], [4.638, 3.133, 7.553], [4.416, 4.726, 2.949], [8.238, 1.535, 1.455]], "O": [[6.507, 6.721, 3.892], [8.199, 3.879, 5.03], [6.857, 1.561, 4.792], [7.866, 0.76, 7.995], [0.937, 8.372, 9.668], [4.68, 3.391, 9.498], [0.735, 5.665, 7.623], [3.685, 0.968, 0.417], [1.285, 7.461, 2.531], [5.207, 1.161, 7.86], [2.398, 6.893, 5.772], [9.449, 2.912, 7.612], [8.559, 9.555, 1.017], [8.361, 3.487, 1.561], [2.258, 9.454, 5.179], [9.087, 1.183, 3.377], [2.901, 4.485, 4.378], [7.339, 4.961, 8.931], [0.514, 8.173, 7.19], [6.224, 9.429, 9.574], [7.649, 9.058, 4.493], [5.707, 3.589, 3.88], [8.421, 6.119, 2.119], [0.217, 5.189, 0.363], [0.453, 4.479, 2.776], [5.92, 5.264, 1.699], [0.585, 0.613, 8.146], [9.93, 6.491, 5.163], [2.907, 9.227, 8.033], [2.109, 3.121, 9.878], [3.652, 7.612, 3.591], [4.646, 8.679, 5.636], [2.731, 3.502, 6.952], [5.462, 6.966, 8.61], [7.995, 7.463, 9.371], [3.693, 3.029, 1.998], [4.619, 0.174, 2.813], [1.253, 2.526, 4.847], [6.567, 7.887, 1.638], [3.469, 8.449, 1.115], [9.254, 0.807, 5.852], [6.245, 3.558, 6.57], [1.889, 0.252, 2.296], [3.776, 1.97, 5.244], [6.826, 1.9, 0.113], [3.127, 5.804, 1.796], [7.647, 6.429, 6.941]], "Si": [[7.391, 8.601, 0.425], [3.207, 8.173, 5.109], [2.849, 7.322, 2.172], [9.261, 4.813, 1.636], [2.661, 3.19, 5.348], [6.822, 6.396, 2.351], [6.474, 0.944, 8.832], [8.166, 0.59, 4.642], [3.411, 0.055, 1.737], [6.937, 6.448, 8.402], [6.713, 3.232, 5.065], [3.58, 2.625, 0.406], [9.276, 1.322, 7.422], [1.312, 9.129, 8.277], [0.886, 6.771, 6.453]]}}, "run_times": ["a learned potential's quench at 7 K/ps in LAMMPS, 4 melts to a run, 4 runs (398 to 400 atoms): 3,096 to 3,736 s each on 4 vCPUs (AMD EPYC).", "a learned potential's quench of 6 small cells in LAMMPS (79 atoms): 187 s on 4 vCPUs (AMD EPYC).", "r²SCAN relaxation, 6 runs (79 atoms): 17 to 35 s each on 16 vCPUs (Intel Xeon).", "r²SCAN single point, 6 runs (79 atoms): 7 to 10 s each on 16 vCPUs (Intel Xeon).", "HSE06 single point, 6 runs (79 atoms): 15 to 33 s each on 16 vCPUs (Intel Xeon)."]}